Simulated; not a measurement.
{"series": "Competing phases: perovskite SrTiO₃ with n times 1 Na for Sr and 1 Ta for Ti, with its cations in a quasi-random order, stress-free", "what_changes": "the share", "about": "These values are gathered from the members' own records, and the series may have further members that aren't given here. A pair of members is compared in the methods that have both. The methods disagree on it if two put it in opposite orders, each by more than any stated margin, and it's otherwise too close to tell if one is within that margin. Signs are counted likewise. A percentage is null where the mean size is within the margin. Agreement between methods doesn't show that they're right.", "quantities": [{"quantity": "its energy over the compounds into which it could split, in meV per formula unit", "methods_and_checks": ["DFT in VASP at 0 K, in small ordered cells, from structures that the learned potential PET-MAD proposed. Each functional has its own relaxations, but for HSE06, which is on the r²SCAN+rVV10 structures. For such cells it has no check against measurements. A doped cell is one arrangement in one shape of cell, either of which can decide the sign of a change."], "members": [{"member": "n = 1 in 8 formula units, Sr₇NaTi₇TaO₂₄", "r²SCAN+rVV10": 42.2, "PBEsol": 29.2, "LDA": 38.8, "HSE06": 31.6}, {"member": "n = 2 in 8 formula units, Sr₆Na₂Ti₆Ta₂O₂₄", "note": "As the cell repeats, its added Na and Ta atoms form endless rows of sites under 4 Å apart.", "r²SCAN+rVV10": 66.8, "PBEsol": 43.8, "LDA": 58.8, "HSE06": 48.1}, {"member": "n = 4 in 8 formula units, Sr₄Na₄Ti₄Ta₄O₂₄", "note": "As the cell repeats, its added Na and Ta atoms form an endless network of sites under 4 Å apart."}]}]}